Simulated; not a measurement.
{"formula": "Sr4PdIr2O9", "space_group": "P1", "property": "orbital make-up of the electronic states", "method": {"name": "r²SCAN, with Löwdin's projections of the states", "program": "our DFT code", "known_error": "In our tests on 61 crystals, our DFT code and VASP agreed within 0.05 eV on a centre and 1 point on a share nine times in ten, but another choice of orbitals often changes a share by 10 to 60% of itself, and typically moves a centre by 0.1 eV, or by 0.3 for an early metal's d and 0.7 for a metal's p."}, "notes": ["Our DFT code projects the states on free atoms' orbitals, made orthogonal by Löwdin's method, and our own script averages over energy, so counts and shares are approximate.", "A shell's centre is the mean energy of the middle 80% of its filled states, over all its element's atoms, and its marks are the means around their 10% and 90% points. Its count includes its share of the bonds, so a formally empty shell has one too.", "What a shell has below the lowest energy that is counted, as in the 2s bands of N, O and F, is left out, so its count can be short.", "Energies are from the valence-band top, and states are counted down to −12 eV. A shell may have gaps between its marks, so its centre is a mean and needn't be a level. Weight in a distant band can pull a mark far out, and the centre too.", "The shares of the highest filled and the lowest empty state are means over any states that are degenerate with them. Those within 0.3 eV can differ, since a flatter band nearby can outweigh that state.", "The rest of the states lies in shells that aren't named, such as most elements' outer s, or in no orbital, as between the atoms. Most metals' empty p shells aren't projected on, so their neighbours' counts and shares take in part of that weight.", "The empty d shell of Sr is projected on for the shares, and not for the counts.", "The d shell of Sr is wide enough to take in part of the neighbours' states, so its weight in the filled states can be too high.", "These states are calculated without spin–orbit coupling, which would split Ir 5d."], "caution": "The crystal's structure or ground state is in some doubt; see the notes after the results.", "structure": {"cell": {"a": 8.038, "b": 9.713, "c": 9.787, "alpha": 60.62, "beta": 89.8, "gamma": 89.93}, "sites": [["Sr", "1a", 0, 0, 0], ["Sr", "1a", 0.0011, 0.7054, 0.6606], ["Sr", "1a", 0.0048, 0.3684, 0.3577], ["Sr", "1a", 0.2517, 0.0255, 0.3385], ["Sr", "1a", 0.254, 0.6938, 0.01], ["Sr", "1a", 0.255, 0.3758, 0.6565], ["Sr", "1a", 0.4979, 0.6691, 0.6742], ["Sr", "1a", 0.5085, 0.382, 0.3221], ["Sr", "1a", 0.5082, 0.0256, 0.0294], ["Sr", "1a", 0.7487, 0.0579, 0.3437], ["Sr", "1a", 0.7527, 0.339, 0.6929], ["Sr", "1a", 0.7559, 0.6895, 0.9882], ["Pd", "1a", 0.5178, 0.9609, 0.7348], ["Pd", "1a", 0.7523, 0.6973, 0.4078], ["Pd", "1a", 0.9884, 0.2929, 0.0753], ["Ir", "1a", 0.0999, 0.7009, 0.3276], ["Ir", "1a", 0.1688, 0.0405, 0.6618], ["Ir", "1a", 0.3381, 0.3642, 0.9958], ["Ir", "1a", 0.4058, 0.7027, 0.3266], ["Ir", "1a", 0.6436, 0.3625, 0.998], ["Ir", "1a", 0.8633, 0.0373, 0.6649], ["O", "1a", 0.0152, 0.8527, 0.8239], ["O", "1a", 0.0137, 0.0534, 0.4879], ["O", "1a", 0.0145, 0.1953, 0.6903], ["O", "1a", 0.182, 0.1956, 0.0184], ["O", "1a", 0.1811, 0.3816, 0.1427], ["O", "1a", 0.216, 0.523, 0.818], ["O", "1a", 0.2505, 0.7094, 0.4938], ["O", "1a", 0.2521, 0.8679, 0.1633], ["O", "1a", 0.2559, 0.5387, 0.3221], ["O", "1a", 0.2928, 0.2187, 0.5046], ["O", "1a", 0.3222, 0.0197, 0.83], ["O", "1a", 0.3273, 0.8945, 0.6429], ["O", "1a", 0.4902, 0.2008, 0.1833], ["O", "1a", 0.4929, 0.5398, 0.9806], ["O", "1a", 0.4932, 0.338, 0.8402], ["O", "1a", 0.5368, 0.7035, 0.1569], ["O", "1a", 0.5549, 0.538, 0.4922], ["O", "1a", 0.5602, 0.858, 0.3396], ["O", "1a", 0.7107, 0.8822, 0.6508], ["O", "1a", 0.713, 0.0129, 0.8412], ["O", "1a", 0.7337, 0.2195, 0.5043], ["O", "1a", 0.7738, 0.5233, 0.8198], ["O", "1a", 0.7931, 0.3779, 0.1537], ["O", "1a", 0.7947, 0.1857, 0.0225], ["O", "1a", 0.9434, 0.858, 0.3348], ["O", "1a", 0.95, 0.5412, 0.4973], ["O", "1a", 0.9724, 0.6909, 0.1613]], "relaxed_in": "r²SCAN", "starting_structure": "a guess, made by putting other elements into another crystal's structure, and relaxing or resizing it with learned potentials"}, "values": {"filled_shells": {"Pd 4d": {"electrons_per_atom": 8.6, "centre_eV": -2.75, "lower_mark_eV": -5.8, "upper_mark_eV": -1.2}, "Ir 5d": {"electrons_per_atom": 6.7, "centre_eV": -4.05, "lower_mark_eV": -7.0, "upper_mark_eV": -0.3}, "O 2p": {"electrons_per_atom": 5.1, "centre_eV": -3.86, "lower_mark_eV": -6.4, "upper_mark_eV": -1.2}}, "shares_within_0.3_eV_of_the_valence_band_top_percent": {"O 2p": 46, "Ir 5d": 43, "Pd 4d": 7, "Sr 4d": 3, "the rest": 2}, "shares_within_0.3_eV_of_the_conduction_band_bottom_percent": {"Ir 5d": 67, "O 2p": 26, "Sr 4d": 3, "Pd 4d": 3, "the rest": 2}, "shares_of_the_highest_filled_state_percent": {"O 2p": 48, "Ir 5d": 43, "Pd 4d": 5, "Sr 4d": 2, "the rest": 2}, "shares_of_the_lowest_empty_state_percent": {"Ir 5d": 68, "O 2p": 23, "Sr 4d": 4, "Pd 4d": 3, "the rest": 2}}, "ground_state": {"method": "r²SCAN", "program": "our DFT code", "energy_above_hull_meV_per_atom": 9, "magnetic_order": "none"}, "notes_on_the_results": {"notes": ["The remaining notes are on the crystal's structure and ground state.", "In our tests on compounds of Rh, Ir, Pd, Pt or Au with oxygen or a halogen, so narrow a gap in r²SCAN was typically 45 to 65% narrower than HSE06's, which may itself be too wide."]}, "run_times": {"this_property": ["Our DFT code, r²SCAN single point with density of states, 2 runs (48 atoms, 4×4×4 k-mesh, 7×7×7 k-mesh for the density of states): 11 to 36 min each on 16 vCPUs.", "Of these, the runs added for the analysis of the shells (methods run: r²SCAN) used 9.7 vCPU-hours.", "Of these, the runs added for the analysis of the band edges (methods run: r²SCAN) used 3.1 vCPU-hours.", "A calculation may also rest on runs that weren't added for it."]}}